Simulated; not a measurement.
{"formula": "Ra3MgNb2O9", "space_group": "P-3m1", "property": "band gap", "method": {"name": "HSE06, without phonons or spin–orbit coupling, but for the values that name the coupling", "program": "dft"}, "notes": ["The change that spin–orbit coupling makes to the gap is from HSE06 made self-consistent with it.", "The remaining notes are on the crystal's structure and ground state.", "Nearly all the compounds of Ra from which the hull is built are copies of like elements' compounds, so a missing competing phase is likelier than usual."], "structure": {"cell": {"a": 5.868, "c": 7.2}, "sites": [["Ra", "1a", 0, 0, 0], ["Ra", "2d", "1/3", "2/3", 0.3329], ["Mg", "1b", 0, 0, 0.5], ["Nb", "2d", "1/3", "2/3", 0.8223], ["O", "3e", 0.5, 0, 0], ["O", "6i", 0.1736, 0.8264, 0.6765]], "relaxed_in": "r²SCAN", "starting_structure": "a guess, made by putting other elements into another crystal's structure, with its cell estimated from like compounds, by learned potentials and a fit to DFT's volumes"}, "values": {"band_gap_eV": 4.3, "gap_type": "indirect", "valence_top_at": "A", "conduction_bottom_at": "Γ", "least_direct_gap_eV": 4.43, "least_direct_gap_at": "Γ", "band_gap_with_spin_orbit_eV": 4.24, "gap_type_with_spin_orbit": "direct, or nearly so", "least_direct_gap_with_spin_orbit_eV": 4.24}, "ground_state": {"method": "r²SCAN", "program": "dft", "energy_above_hull_meV_per_atom": 0, "band_gap_eV": 3.33, "band_gap_with_spin_orbit_eV": 3.29, "magnetic_order": "none"}, "notes_on_the_results": {"on_the_method": {"known_error": "In our tests on 35 oxides of early transition metals to which it gave over 4 eV, HSE06's gap was always wider than the measured one, mostly an edge of absorption, by 1.0 eV on average."}}, "run_times": {"this_property": ["HSE06 single point with band energies (15 atoms, 36 k-points, bands at 2 k-points): 27 s on 16 vCPUs (Intel Xeon).", "HSE06 single point (15 atoms, 18 k-points): 14 s on 16 vCPUs (Intel Xeon).", "HSE06+SOC single point (15 atoms, 18 k-points): 3.6 min on 32 vCPUs (Intel Xeon).", "Together these used 2.1 vCPU-hours."]}}